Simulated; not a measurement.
{"series": "Local modes of N_Si in silicon, by charge", "what_changes": "the charge", "about": "These values are gathered from the members' own records, and the series may have further members that aren't given here. A pair of members is compared in the methods that have both. The methods disagree on it if two put it in opposite orders, each by more than any stated margin, and it's otherwise too close to tell if one is within that margin. Signs are counted likewise. A percentage is null where the mean size is within the margin. Agreement between methods doesn't show that they're right.", "quantities": [{"quantity": "the harmonic wavenumber of the highest local vibrational mode of the defect's light atoms and their neighbours, in cm⁻¹", "methods_and_checks": ["Plane-wave PAW DFT in VASP, by finite displacements, in cells of 64 to 224 sites. Each method relaxes the defect itself, on one fixed lattice. A mode counts as local only outside the host's phonon bands, so a defect with none may still vibrate faster than one whose mode lies in a gap between them. Another method's value is for the mode that is highest in r²SCAN, though it may not be that method's own highest. It's r²SCAN's value times their ratio, which may be from a smaller cell or fewer k-points. A small v is a vacancy. For modes of heavier atoms, r²SCAN passed a check against 45 measured lines in semiconductors, with none in an oxide. It found no mode for one. Its harmonic values of the rest were 2.0% off on average and 9% at worst, and its changes between defects in one host were 8% off, with the right sign in 269 of the 270 that were over 3%. HSE06 was about 2% off, and PBEsol and RPBE 3 to 4% too low."], "members": [{"member": "-1", "note": "In r²SCAN it lies 32% above the host's phonon bands. The light atom with the largest share is N (78%), which is nearest to Si at 1.83 Å and Si at 1.83 Å.", "r²SCAN": 683.0, "HSE06": 707.0, "PBEsol": 680.0, "RPBE": 668.0}, {"member": "0", "note": "In r²SCAN it lies 26% above the host's phonon bands. The light atom with the largest share is N (78%), which is nearest to Si at 1.84 Å and Si at 1.85 Å.", "r²SCAN": 656.0, "HSE06": 680.0, "PBEsol": 641.0, "RPBE": 632.0}, {"member": "+1", "note": "In r²SCAN no such mode was found."}], "agreement": {"margin": 10.0, "all methods": {"on_each_member's_sign": {"agree": 2, "disagree": 0}, "on_each_pair's_order": {"agree": 1, "disagree": 0}}, "HSE06 against r²SCAN": {"on_each_member's_sign": {"agree": 2, "disagree": 0}, "on_each_pair's_order": {"agree": 1, "disagree": 0}, "mean_difference": 24.0, "mean_absolute_difference_as_percent_of_the_mean_size": 3.6, "mean_absolute_difference_in_changes_between_members_as_percent_of_their_mean_size": 0.0}, "PBEsol against r²SCAN": {"on_each_member's_sign": {"agree": 2, "disagree": 0}, "on_each_pair's_order": {"agree": 1, "disagree": 0}, "mean_difference": -9.0, "mean_absolute_difference_as_percent_of_the_mean_size": 1.3, "mean_absolute_difference_in_changes_between_members_as_percent_of_their_mean_size": 44.4}, "RPBE against r²SCAN": {"on_each_member's_sign": {"agree": 2, "disagree": 0}, "on_each_pair's_order": {"agree": 1, "disagree": 0}, "mean_difference": -19.5, "mean_absolute_difference_as_percent_of_the_mean_size": 2.9, "mean_absolute_difference_in_changes_between_members_as_percent_of_their_mean_size": 33.3}}}]}